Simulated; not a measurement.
{"property": "cleavage", "host": "CaO", "host_structure": "rock-salt", "plane": "(2 1 1)", "series": ["The cleavage of rock-salt CaO", "The cleavage of rock-salt crystals on (2 1 1)"], "definition": "The work of separation is the energy to part the crystal at a cut, per unit area, and so is the sum of the two new faces' energies. The rigid one moves the two sides apart with no atom relaxed, and the traction is its slope with the opening. The cut is the one with the lowest relaxed work that was found in the plane's own cell, and the lowest work also counts any wider cell that was searched. Griffith's toughness is the stress intensity at which a sharp mode-I crack on this plane releases the lowest work, by anisotropic elasticity in plane strain. It is given as a range over the directions of the crack's front. It leaves out lattice trapping and plastic flow, so a ductile metal's real toughness is far higher. The z axis is the plane's normal, so a slab's upper face is (2 1 1).", "method": "r²SCAN in VASP 6.6.1 (a patched build), on 32 atoms that are 15.6 Å thick, in a cell of 3.39 × 8.30 Å, with about 12.5 Å of vacuum once they're apart. The learned potential PET-MAD ranked 2 cuts of the plane's own cell, and searched the lowest for other forms, in 36 relaxations from shakes and bursts of heat. It searched 3 doubled cells likewise, for reconstructions and stepped cuts, in 3086 more. r²SCAN then relaxed the starts that are listed, and every value and structure here is DFT's. No atom was added or removed, and a reconstruction of a longer period would be missed. Forms in which N or O pairs as in a molecule were left out, where there was any other. Proposed forms in which a layer peels off were left out, since in a metastable crystal they begin another phase. So were clean faces on which the search's heat or hard shakes had put an atom on another element's site, or sunk one metal below another, which takes diffusion. The slab's middle, with 8 of its atoms, was held as in the crystal. The rest was relaxed on 8 k-points, and the energy is on 20 k-points, with Gaussian smearing of 0.07 eV and, where its faces differ, a dipole correction. A relaxation had that only if the slab has a gap and its two vacuum levels differ by over 1 eV. The closed cell has the same points in the plane, and its cut was opened by lengthening its third vector. All values are from plane waves to 600 eV and the PAW datasets Ca_sv_GW and O_GW_new. Stresses were corrected for the basis's Pulay stress. Moments, parallel on each face, were tried on the atoms that lose bonds, in the rigid cut and in any low slab with a gap under 0.6 eV. A magnetic state is given if it's over 4 meV lower, so where moments are just setting in, a traction can be too high by a few per cent of the peak. PBEsol and r²SCAN+rVV10 repeated the key energies, and the traction at r²SCAN's peak, as single points on its structures, strained to their own lattices, but for r²SCAN+rVV10, which is on r²SCAN's. HSE06 repeated the relaxed work on the unstrained structures and 8 k-points, with r²SCAN's change to the finer mesh added. The other functionals had the starting moments of r²SCAN's magnetic states, and tried no others. Bader's charges are from critic2. Neighbours are listed out to 2.92 Å, or to 1.22 times the nearest one's distance if that is more, and gaps are those on the k-mesh. There is no spin–orbit coupling, zero-point motion or temperature.", "known_errors": "On the cases calculated so far, the main method missed its check against published measurements, most of them taken from abstracts or at second hand: Griffith's toughness was off by 31% (0.18 MPa√m) at the median of 37 measured planes of brittle crystals, and too low in 25, and the order was right in 92% of the pairs whose measurements differ by over 30%. The plane of lowest toughness was one that is seen to cleave most readily in 36 of 47 crystals. In a sample of planes, a finer k-mesh or a thicker slab moved the work by under 1%, but by 3% where a face reconstructs deeply. Single points in a second code, our DFT code, on the same structures gave most works within 2%, and all within about 4%. With dispersion a slab still attracts its images: twice the vacuum raised such functionals' works by up to 0.013 J/m², which is 3% of a layered crystal's. A harder search of the wider cells was then added wherever a wider form competes, except in metallic elements, but such a plane may have a still lower one. The traction is that of the cut of the lowest rigid work, and on the learned potential another cut's peak is over 10% lower in 4% of planes.", "rigid_work_of_separation_J_per_m2": {"r2SCAN": 6.33, "PBEsol": 6.03, "r2SCAN+rVV10": 6.62}, "relaxed_work_of_separation_J_per_m2": {"r2SCAN": 4.05, "PBEsol": 3.82, "r2SCAN+rVV10": 4.39, "HSE06": 3.88}, "relaxed_work_of_separation_in_a_wider_cell_J_per_m2": {"r2SCAN": 3.47, "PBEsol": 3.24, "r2SCAN+rVV10": 3.81, "HSE06": 3.27}, "agreement_on_the_lowest_work": "The methods span 0.57 J/m², or 17% of their mean size.", "peak_traction_GPa": {"r2SCAN": 30.6, "PBEsol": 29.4, "r2SCAN+rVV10": 31.5}, "agreement_on_the_traction": "The methods span 2.1 GPa, or 7% of their mean size.", "opening_at_the_peak_r2SCAN_ang": 0.8, "Griffith_toughness_r2SCAN_MPa_sqrt_m": [0.85, 0.85], "stiffness_along_the_normal_r2SCAN_GPa": 225, "cut": {"bonds_broken_in_the_cell": "8 Ca–O of 2.40 Å", "outermost_atoms": "1 Ca + 1 O on both faces", "gap_between_its_atomic_planes_ang": 0.98, "bonds_broken_per_nm2": 28.4, "rigid_work_per_broken_bond_r2SCAN_eV": 1.39}, "perfect_crystal_r2SCAN": {"space_group": "Fm-3m (225)", "conventional_cell_to_which_the_indices_refer": {"a_ang": 4.792}, "gap_eV": 4.2, "atoms": [{"element": "Ca", "neighbours_ang": "6 O at 2.396", "bader_charge_e": 1.52}, {"element": "O", "neighbours_ang": "6 Ca at 2.396", "bader_charge_e": -1.52}]}, "rigid_opening_r2SCAN": {"columns": ["opening_ang", "energy_J_per_m2", "traction_GPa", "gap_eV", "largest_moment_muB"], "rows": ["0 | 0.0 | 0.02 | 4.2 | –", "0.15 | 0.1 | 12.5 | 4.17 | –", "0.3 | 0.356 | 21.1 | 4.06 | –", "0.45 | 0.714 | 26.4 | 3.86 | –", "0.6 | 1.135 | 29.3 | 3.63 | –", "0.8 | 1.738 | 30.6 | 3.31 | –", "1.05 | 2.49 | 29.3 | 2.92 | –", "1.4 | 3.444 | 25.0 | 2.08 | –", "1.9 | 4.513 | 17.9 | 1.18 | –", "2.6 | 5.468 | 10.0 | 0.38 | –", "3.6 | 6.102 | 2.86 | 0.0 | 0.24", "apart | 6.33 | – | 0.0 | 0.38"]}, "starts_on_the_coarser_mesh_r2SCAN": [{"start": "the rigid cut", "work_J_per_m2": 4.48}, {"start": "the potential's lowest", "work_J_per_m2": 4.05, "ended": "as the one given"}, {"start": "a shake of the best", "work_J_per_m2": 4.05}, {"start": "the potential's lowest", "cells": 2, "cut": "another, which is stepped", "work_J_per_m2": 3.51}, {"start": "the potential's lowest", "cells": 2, "cut": "another, which is stepped", "work_J_per_m2": 3.47}, {"start": "the potential's lowest in a further search of rougher cuts", "cells": 2, "cut": "another, which is stepped", "work_J_per_m2": 3.47, "ended": "as the one given"}, {"start": "a shake of the best", "cells": 2, "cut": "another, which is stepped", "work_J_per_m2": 3.47}], "relaxed_slab_r2SCAN": {"slab_gap_eV": 1.27, "ionisation_energy_of_the_highest_filled_level_which_may_be_a_surface_state_eV": 2.35, "outermost_atoms_of_either_face": [{"element": "Ca", "depth_ang": 0.0, "moved_outwards_ang": 0.43, "moved_sideways_ang": 2.12, "neighbours_ang": "1 O at 2.100, 2 O at 2.182, 1 Ca at 2.732", "bader_charge_e": 1.43}, {"element": "O", "depth_ang": 0.57, "moved_outwards_ang": -0.15, "moved_sideways_ang": 0.01, "neighbours_ang": "1 Ca at 2.100, 2 Ca at 2.294, 1 Ca at 2.395", "bader_charge_e": -1.49}, {"element": "O", "depth_ang": 1.27, "moved_outwards_ang": 0.14, "moved_sideways_ang": 0.2, "neighbours_ang": "2 Ca at 2.182, 1 Ca at 2.460, 2 Ca at 2.530", "bader_charge_e": -1.48}, {"element": "Ca", "depth_ang": 1.4, "moved_outwards_ang": 0.0, "moved_sideways_ang": 0.09, "neighbours_ang": "2 O at 2.294, 3 O at 2.398", "bader_charge_e": 1.54}, {"element": "O", "depth_ang": 2.4, "moved_outwards_ang": -0.01, "moved_sideways_ang": 0.1, "neighbours_ang": "1 Ca at 2.317, 2 Ca at 2.354, 2 Ca at 2.398", "bader_charge_e": -1.52}], "structure": {"cell_ang": [[3.388, 0.0, 0.0], [0.0, 8.299, 0.0], [0.0, 0.0, 27.2]], "atoms_ang": ["Ca 1.694 -0.649 5.824", "O -5.082 9.670 6.397", "Ca 3.388 -5.622 7.226", "O -3.388 7.118 7.093", "Ca 5.083 -8.174 8.444", "O -1.694 4.053 8.221", "Ca 6.777 -11.086 8.956", "O 0.000 1.409 9.262", "Ca 8.471 -13.753 10.199", "O 1.694 -1.381 10.133", "Ca 10.165 -16.615 11.193", "O 3.388 -4.127 11.158", "Ca 11.859 -19.365 12.119", "O 5.083 -6.916 12.119", "Ca 13.553 -22.132 13.097", "O 6.777 -9.683 13.097", "Ca 15.247 -24.898 14.075", "O 8.471 -12.449 14.075", "Ca 16.941 -27.665 15.053", "O 10.165 -15.216 15.053", "Ca 18.635 -30.415 15.979", "O 11.859 -18.005 16.013", "Ca 20.329 -33.278 16.973", "O 13.553 -20.752 17.038", "Ca 22.024 -35.944 18.216", "O 15.247 -23.541 17.909", "Ca 23.718 -38.856 18.728", "O 16.941 -26.185 18.951", "Ca 25.412 -41.408 19.946", "O 18.635 -29.250 20.079", "Ca 27.106 -46.381 21.348", "O 20.329 -31.802 20.774"]}}, "slab_in_the_wider_cell_r2SCAN": {"cell": "6.78 × 8.30 Å", "sort": "a stepped cut, which shares the atoms otherwise between the sides", "slab_gap_eV": 2.0, "ionisation_energy_of_the_highest_filled_level_which_may_be_a_surface_state_eV": 2.76, "outermost_atoms_of_either_face": [{"element": "Ca", "depth_ang": 0.0, "neighbours_ang": "1 O at 2.114, 1 O at 2.130, 1 O at 2.233", "bader_charge_e": 1.45}, {"element": "O", "depth_ang": 0.86, "neighbours_ang": "1 Ca at 2.130, 1 Ca at 2.276, 1 Ca at 2.305, 1 Ca at 2.438", "bader_charge_e": -1.5}, {"element": "O", "depth_ang": 0.89, "neighbours_ang": "1 Ca at 2.114, 1 Ca at 2.261, 1 Ca at 2.275, 1 Ca at 2.341", "bader_charge_e": -1.49}, {"element": "Ca", "depth_ang": 1.0, "neighbours_ang": "1 O at 2.073, 1 O at 2.184, 1 O at 2.209", "bader_charge_e": 1.44}, {"element": "O", "depth_ang": 1.52, "neighbours_ang": "1 Ca at 2.184, 1 Ca at 2.233, 1 Ca at 2.364, 1 Ca at 2.474, 1 Ca at 2.658", "bader_charge_e": -1.5}], "structure": {"cell_ang": [[6.776, 0.0, 0.0], [0.0, 8.299, 0.0], [0.0, 0.0, 29.1]], "atoms_ang": ["Ca 1.726 -2.358 6.454", "Ca 32.044 -47.254 21.678", "O 21.877 -34.692 21.784", "O 25.545 -34.811 21.810", "Ca 3.533 -5.308 7.449", "Ca 33.850 -50.205 22.674", "O -3.521 7.147 7.318", "O 0.146 7.028 7.343", "Ca 5.136 -8.442 8.186", "Ca 8.426 -8.247 8.392", "O -1.809 4.162 8.381", "O 1.872 4.310 7.971", "O -0.022 1.307 9.298", "O 3.398 1.482 9.056", "Ca 6.719 -11.170 9.042", "Ca 10.186 -10.986 9.206", "O 1.713 -1.359 10.206", "O 5.085 -1.369 10.140", "Ca 8.426 -13.817 10.135", "Ca 11.910 -13.861 10.157", "O 3.360 -4.149 11.147", "O 6.795 -4.150 11.107", "Ca 10.176 -16.590 11.174", "Ca 13.545 -16.626 11.165", "O 5.070 -6.924 12.141", "O 8.486 -6.903 12.096", "Ca 11.859 -19.381 12.100", "Ca 15.243 -19.368 12.103", "O 6.776 -9.683 13.097", "O 10.165 -9.683 13.097", "Ca 13.553 -22.132 13.097", "Ca 16.941 -22.132 13.097", "O 8.471 -12.449 14.075", "O 11.859 -12.449 14.075", "Ca 15.247 -24.898 14.075", "Ca 18.635 -24.898 14.075", "O 10.165 -15.215 15.053", "O 13.553 -15.215 15.053", "Ca 16.941 -27.665 15.053", "Ca 20.329 -27.665 15.053", "O 11.859 -17.982 16.031", "O 15.247 -17.982 16.031", "Ca 18.635 -30.431 16.031", "Ca 22.023 -30.431 16.031", "O 13.538 -20.762 17.031", "O 16.954 -20.741 16.986", "Ca 20.333 -33.195 17.024", "Ca 23.717 -33.181 17.027", "O 15.229 -23.514 18.021", "O 18.664 -23.515 17.981", "Ca 22.031 -35.937 17.963", "Ca 25.400 -35.973 17.953", "O 16.938 -26.295 18.988", "O 20.310 -26.305 18.921", "Ca 23.666 -38.701 18.970", "Ca 27.150 -38.746 18.993", "O 18.625 -29.146 20.071", "O 22.046 -28.972 19.830", "Ca 25.390 -41.576 19.922", "Ca 28.858 -41.393 20.086", "Ca 27.150 -44.316 20.736", "Ca 30.440 -44.120 20.941", "O 20.152 -31.975 21.157", "O 23.833 -31.827 20.746"]}}, "run_times": ["r²SCAN relaxation of the crystal, in VASP (2 atoms): 82 s on 16 vCPUs (AMD EPYC).", "a search of cuts and their faces on the learned potential PET-MAD (32 atoms): 101 s on 16 vCPUs (AMD EPYC).", "r²SCAN relaxation of a slab, in VASP, 2 runs (32 atoms): 1,471 to 2,865 s each on 16 vCPUs (AMD EPYC, Intel Xeon).", "r²SCAN relaxation of a slab, from a shake, in VASP (32 atoms): 1,475 s on 16 vCPUs (Intel Xeon).", "r²SCAN single point of the closed cell, in VASP, 2 runs (32 atoms): 183 to 198 s each on 16 vCPUs (AMD EPYC).", "r²SCAN single point of a slab, in VASP, 3 runs (32 atoms): 691 to 2,185 s each on 16 vCPUs (AMD EPYC, Intel Xeon).", "r²SCAN single point of a partly opened cut, in VASP, 10 runs (32 atoms): 279 to 1,273 s each on 16 vCPUs (AMD EPYC, Intel Xeon).", "PBEsol relaxation of the crystal, in VASP (2 atoms): 10 s on 16 vCPUs (AMD EPYC).", "PBEsol single point of the closed cell, in VASP (32 atoms): 165 s on 16 vCPUs (AMD EPYC).", "PBEsol single point of a slab, in VASP, 3 runs (32 atoms): 472 to 1,984 s each on 16 vCPUs (AMD EPYC, Intel Xeon).", "PBEsol single point of a partly opened cut, in VASP (32 atoms): 287 s on 16 vCPUs (AMD EPYC).", "r²SCAN+rVV10 single point of the closed cell, in VASP (32 atoms): 197 s on 16 vCPUs (Intel Xeon).", "r²SCAN+rVV10 single point of a slab, in VASP, 2 runs (32 atoms): 804 to 2,961 s each on 16 vCPUs (AMD EPYC).", "r²SCAN+rVV10 single point of a partly opened cut, in VASP (32 atoms): 431 s on 16 vCPUs (Intel Xeon).", "HSE06 single point of the closed cell, in VASP (32 atoms): 2,231 s on 32 vCPUs (AMD EPYC).", "HSE06 single point of a slab, in VASP, 3 runs (32 to 64 atoms): 3,834 to 9,888 s each on 32 vCPUs (AMD EPYC, Intel Xeon).", "a search of faces in a wider cell on the learned potential PET-MAD, 6 runs (64 atoms): 1,055 to 6,173 s each on 16 vCPUs (AMD EPYC).", "r²SCAN relaxation of a slab, in VASP, 4 runs (64 atoms): 791 to 3,249 s each on 32 vCPUs (AMD EPYC).", "r²SCAN relaxation of a slab, from a shake, in VASP (64 atoms): 3,478 s on 32 vCPUs (AMD EPYC).", "r²SCAN single point of a slab, in VASP, 4 runs (64 atoms): 513 to 2,438 s each on 32 vCPUs (AMD EPYC).", "PBEsol single point of a slab, in VASP, 2 runs (64 atoms): 1,161 to 1,532 s each on 32 vCPUs (AMD EPYC).", "r²SCAN+rVV10 single point of a slab, in VASP, 2 runs (64 atoms): 1,694 to 3,314 s each on 32 vCPUs (AMD EPYC).", "r²SCAN phonons and stiffness of the unstrained crystal, in VASP (32 atoms): 330 s on 32 vCPUs (AMD EPYC)."]}